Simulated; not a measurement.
{"material": "Fm-3m Al(110) on P-6m2 InSe(0001)", "family": "metals on semiconductors and insulators", "design": {"substrate": "InSe P-6m2", "film": "Al", "fit": 1}, "method": "One abrupt interface between two stoichiometric slabs in vacuum, at 0 K, with the film strained to the substrate. Indices are on the axes of each space group's standard setting. Each crystal was relaxed beforehand in r²SCAN+rVV10 in VASP. The learned potential PET-MAD ranked its faces and endings, and with D3 chose the arrangement, and but for magnetic metals and some other magnets set the film's thinning and inner displacements and each slab's far face, which DFT holds as they are. r²SCAN+rVV10 in our DFT code (PAW, 480 eV, dipole correction) relaxed up to 6 Å on each side of the interface, and the same atoms of each slab alone, for up to three pairs of endings. The values are those of the pair with the highest work of separation less the cost of its two cuts, which is the potential's less what the bare slabs gain in DFT. Band edges are those of the unstrained bulk crystals in HSE06, plus any spin–orbit shift from r²SCAN in VASP, lined up by the atoms' potentials in each slab's middle, and followed to the interface along any field there.", "check_against_measurements": {"summary": "The barriers were compared with published measurements on 249 pairs, whatever face was measured and with a pair's two barriers related by its measured gap, and were 0.45 eV off for electrons and 0.53 for holes (root mean square), with the largest misses on wide gaps. Their differences between two substrates under one metal beat predicting none, though for electrons only narrowly without the gaps of over 5 eV, but those between two metals on one substrate didn't: they were 0.44 eV off against 0.38, though 70% of those measured at 0.2 eV or more had the right sign. The works were compared with those of 62 pairs, mostly from liquid drops on ceramics or glass and then raised by 28% (the median by which the solid metals' calculated surface energies exceed their liquids' measured surface tensions), and were 0.76 J/m² too high on average, most of all on nitrides, SiC and diamond, and their differences were worse than predicting none (1.04 against 0.54 J/m²). The dipole is unchecked. Where two metals' barriers were calculated to differ by 0.65 eV or more, the measured difference was typically a third of that, so a ranking of metals is the calculation's, and may not hold in real contacts. The 25 electron barriers that were calculated at 0.6 eV or less, with 1.5 eV or more for holes, were 0.5 eV too low on average. About a fifth of the library was added after this comparison: most of its magnets, ordered alloys and semimetals, every crystal of over 24 atoms, and those with Pr, Nd or a noble gas. Eleven electron barriers with those metals, seven of them Cr's, were then 0.77 eV off, or 0.43 without Cr on BN, which was 2.2 eV too low. Three more were stopped unfinished.", "properties": {"electron barrier": {"bar": "missed, with an error in a change of substrate of 0.63 eV, against a bar of 0.40 and 1.31 for predicting no change", "least_change_taken_as_resolved": "0.65 eV"}, "hole barrier": {"bar": "missed, with an error in a change of substrate of 0.80 eV, against a bar of 0.40 and 1.71 for predicting no change", "least_change_taken_as_resolved": "0.8 eV"}}, "failed": {"a barrier's change between two metals on one substrate": "an error of 0.44 eV, against a bar of 0.40 and 0.38 for predicting no change", "work of separation": "an error in a change of 1.04 J/m², against a bar of 0.45 and 0.54 for predicting no change"}}, "known_limit": "Against measurements of liquid metals on crystals with a gap, this method's works of separation did worse than predicting no change. They are those of ideal, clean faces, and can be many times the measured ones, above all on diamond, SiC and nitrides.", "warnings": ["Nothing tests how far the two crystals would react in time, or whether this interface could be grown. Other faces, endings or oxygen contents can give very different values."], "caution": "Some of these results are doubtful; see the notes after them.", "substrate": {"formula": "InSe", "space_group": "P-6m2", "lattice_lengths_A": [4.026, 4.026, 16.891], "face": "(0001)", "cells_in_the_ending": 1, "outer_planes_before_relaxing": "Se, In at 1.3 Å", "on_the_relaxed_bare_face": "each element's outermost atom lies at a depth of 0.0 Å for Se and 1.3 Å for In", "hse06_gap_eV": 1.1, "r2scan_rvv10_gap_without_spin_orbit_coupling_eV": 0.79, "spin_orbit_coupling_included": true, "bare_ionisation_energy_eV": 5.66, "bare_electron_affinity_eV": 4.56}, "film": {"formula": "Al", "space_group": "Fm-3m", "lattice_lengths_A": [3.978, 3.978, 3.978], "face": "(110)", "cells_in_the_ending": 1, "outer_planes_before_relaxing": "Al, Al at 1.4 Å, Al at 2.8 Å", "note": "The lattice lengths are the unstrained crystal's, and the bare levels the strained film's.", "bare_work_function_eV": 4.23}, "fit": "5 cells of Al(110) on 4 of InSe(0001), with [001] along [11-20], in 56.1 Å² and 109 atoms; the film is strained by +1.2% and −0.8% in the plane and +0.0% along its normal", "values": {"electron_barrier_eV": -0.26, "hole_barrier_eV": 1.36, "work_of_separation_J_per_m2": 0.33, "shortest_distance_across_A": 2.85, "interface_dipole_eV": -0.08}, "standard_errors": {"electron_barrier_eV": 0.26, "hole_barrier_eV": 0.26, "interface_dipole_eV": 0.26}, "definitions": {"electron_barrier_eV": "The substrate's conduction edge less the Fermi level.", "hole_barrier_eV": "The Fermi level less the substrate's valence edge.", "work_of_separation_J_per_m2": "The energy to part the interface into two relaxed slabs, with the film still strained.", "shortest_distance_across_A": "The shortest distance between an atom of the substrate and one of the film.", "interface_dipole_eV": "How far joining raises the film's levels against the substrate's, from where a common vacuum level puts them.", "standard_errors": "Rough allowances for tied endings, a field in a slab, charge in r²SCAN's bands or a semimetal's gap on the k-mesh. They aren't statistical, and leave out the method's own error."}, "search": ["the learned potential PET-MAD, with D3's dispersion, relaxed 32 placings, and has a work of separation of 0.49 J/m² for this one", "InSe ends, before relaxing and in one cell of its face, in Se, In at 1.3 Å"], "other_endings": [], "bonding": "shortest distance across 2.85 Å (Al–Se, the film's atom first); contacts within 1.17 times their covalent radii and 0.7 Å of both atoms' shortest: none", "structure": {"cell_A": [[4.026, 0.0, 0.0], [0.0, 13.946, 0.0], [0.0, 0.0, 57.6]], "symbols": "Se In In Se Se In In Se Se In In Se Se In In Se Se In In Se Se In In Se Se In In Se Se In In Se Se In In Se Se In In Se Se In In Se Se In In Se Se In In Se Se In In Se Se In In Se Se In In Se Al Al Al Al Al Al Al Al Al Al Al Al Al Al Al Al Al Al Al Al Al Al Al Al Al Al Al Al Al Al Al Al Al Al Al Al Al Al Al Al Al Al Al Al Al", "substrate_atoms": 64, "positions_from_the_learned_potential_A": [[0.0, 0.01, 6.53], [0.0, 2.33, 7.8], [0.0, 2.32, 10.59], [0.0, 0.0, 11.86], [2.01, 1.16, 14.98], [0.0, 0.0, 16.25], [0.0, 0.0, 19.04], [2.01, 1.16, 20.31], [0.0, 0.0, 23.43], [0.0, 2.32, 24.7], [0.0, 2.32, 27.48], [0.0, 0.0, 28.75], [2.01, 1.16, 31.87], [4.03, 13.94, 33.13], [0.02, 0.01, 35.96], [2.03, 1.14, 37.32], [2.02, 3.49, 6.53], [2.02, 5.82, 7.8], [2.01, 5.81, 10.59], [2.01, 3.49, 11.86], [0.0, 4.65, 14.98], [2.01, 3.49, 16.25], [2.01, 3.49, 19.04], [0.0, 4.65, 20.31], [2.01, 3.49, 23.43], [2.01, 5.81, 24.7], [2.01, 5.81, 27.48], [2.01, 3.49, 28.75], [0.0, 4.65, 31.87], [2.01, 3.49, 33.13], [2.05, 3.44, 35.96], [0.04, 4.69, 37.27], [0.0, 6.98, 6.53], [0.0, 9.3, 7.8], [0.0, 9.3, 10.59], [0.0, 6.97, 11.86], [2.01, 8.14, 14.98], [0.0, 6.97, 16.25], [0.0, 6.97, 19.04], [2.01, 8.14, 20.31], [0.0, 6.97, 23.43], [0.0, 9.3, 24.7], [0.0, 9.3, 27.48], [0.0, 6.97, 28.75], [2.01, 8.14, 31.87], [4.02, 6.98, 33.12], [3.99, 6.99, 35.92], [1.96, 8.09, 37.32], [2.02, 10.47, 6.53], [2.02, 12.79, 7.8], [2.01, 12.78, 10.59], [2.01, 10.46, 11.86], [0.0, 11.62, 14.98], [2.01, 10.46, 16.25], [2.01, 10.46, 19.04], [0.0, 11.62, 20.31], [2.01, 10.46, 23.43], [2.01, 12.78, 24.7], [2.01, 12.78, 27.48], [2.01, 10.46, 28.75], [0.0, 11.62, 31.87], [2.01, 10.46, 33.12], [2.03, 10.36, 35.92], [0.02, 11.54, 37.25], [0.39, 8.13, 51.07], [2.4, 9.53, 49.76], [0.39, 8.14, 48.29], [2.4, 9.54, 46.92], [0.39, 8.15, 45.48], [2.4, 9.52, 44.05], [0.38, 8.14, 42.65], [2.41, 9.54, 41.16], [0.43, 8.13, 39.87], [0.39, 10.92, 51.07], [2.4, 12.32, 49.76], [0.39, 10.93, 48.29], [2.4, 12.33, 46.92], [0.39, 10.93, 45.48], [2.4, 12.3, 44.07], [0.4, 10.91, 42.68], [2.39, 12.3, 41.2], [0.36, 10.96, 39.85], [0.39, 13.71, 51.07], [2.4, 1.16, 49.76], [0.39, 13.72, 48.29], [2.4, 1.17, 46.92], [0.39, 13.72, 45.48], [2.4, 1.17, 44.1], [0.38, 13.69, 42.76], [2.4, 1.16, 41.35], [0.39, 13.75, 40.05], [0.39, 2.55, 51.07], [2.4, 3.95, 49.76], [0.39, 2.56, 48.29], [2.4, 3.96, 46.92], [0.39, 2.57, 45.48], [2.4, 3.98, 44.07], [0.38, 2.59, 42.75], [2.39, 3.96, 41.2], [0.38, 2.51, 40.03], [0.39, 5.34, 51.07], [2.4, 6.74, 49.76], [0.39, 5.35, 48.29], [2.4, 6.75, 46.92], [0.39, 5.36, 45.48], [2.4, 6.76, 44.05], [0.4, 5.37, 42.68], [2.41, 6.72, 41.16], [0.37, 5.3, 39.86]], "relaxed_positions_A": [[0.0, 0.01, 6.53], [0.0, 2.33, 7.8], [0.0, 2.32, 10.59], [0.0, 0.0, 11.86], [2.01, 1.16, 14.98], [0.0, 0.0, 16.25], [0.0, 0.0, 19.04], [2.01, 1.16, 20.31], [0.0, 0.0, 23.43], [0.0, 2.32, 24.7], [0.0, 2.32, 27.48], [0.0, 0.0, 28.75], [2.01, 1.16, 31.87], [4.03, 13.95, 33.13], [0.02, 0.02, 35.91], [2.03, 1.15, 37.23], [2.02, 3.49, 6.53], [2.02, 5.82, 7.8], [2.01, 5.81, 10.59], [2.01, 3.49, 11.86], [0.0, 4.65, 14.98], [2.01, 3.49, 16.25], [2.01, 3.49, 19.04], [0.0, 4.65, 20.31], [2.01, 3.49, 23.43], [2.01, 5.81, 24.7], [2.01, 5.81, 27.48], [2.01, 3.49, 28.75], [0.0, 4.65, 31.87], [2.01, 3.49, 33.13], [2.03, 3.47, 35.93], [0.02, 4.69, 37.21], [0.0, 6.98, 6.53], [0.0, 9.3, 7.8], [0.0, 9.3, 10.59], [0.0, 6.97, 11.86], [2.01, 8.14, 14.98], [0.0, 6.97, 16.25], [0.0, 6.97, 19.04], [2.01, 8.14, 20.31], [0.0, 6.97, 23.43], [0.0, 9.3, 24.7], [0.0, 9.3, 27.48], [0.0, 6.97, 28.75], [2.01, 8.14, 31.87], [4.03, 6.98, 33.12], [4.01, 7.01, 35.89], [2.0, 8.13, 37.24], [2.02, 10.47, 6.53], [2.02, 12.79, 7.8], [2.01, 12.78, 10.59], [2.01, 10.46, 11.86], [0.0, 11.62, 14.98], [2.01, 10.46, 16.25], [2.01, 10.46, 19.04], [0.0, 11.62, 20.31], [2.01, 10.46, 23.43], [2.01, 12.78, 24.7], [2.01, 12.78, 27.48], [2.01, 10.46, 28.75], [0.0, 11.62, 31.87], [2.01, 10.46, 33.12], [2.03, 10.42, 35.9], [0.01, 11.59, 37.2], [0.38, 8.12, 51.27], [2.4, 9.52, 49.97], [0.38, 8.13, 48.5], [2.39, 9.53, 47.13], [0.38, 8.14, 45.69], [2.4, 9.52, 44.21], [0.38, 8.13, 42.79], [2.4, 9.53, 41.28], [0.4, 8.14, 39.99], [0.38, 10.91, 51.27], [2.4, 12.31, 49.97], [0.38, 10.92, 48.5], [2.39, 12.32, 47.13], [0.38, 10.92, 45.69], [2.4, 12.31, 44.22], [0.39, 10.91, 42.79], [2.39, 12.31, 41.29], [0.37, 10.94, 39.97], [0.38, 13.7, 51.27], [2.4, 1.15, 49.97], [0.38, 13.71, 48.5], [2.39, 1.16, 47.13], [0.38, 13.71, 45.69], [2.39, 1.16, 44.24], [0.38, 13.7, 42.84], [2.39, 1.16, 41.39], [0.38, 13.74, 40.09], [0.38, 2.54, 51.27], [2.4, 3.94, 49.97], [0.38, 2.55, 48.5], [2.39, 3.95, 47.13], [0.38, 2.56, 45.69], [2.4, 3.96, 44.22], [0.38, 2.57, 42.84], [2.39, 3.96, 41.29], [0.38, 2.53, 40.08], [0.38, 5.33, 51.27], [2.4, 6.73, 49.97], [0.38, 5.34, 48.5], [2.39, 6.74, 47.13], [0.38, 5.35, 45.69], [2.4, 6.75, 44.21], [0.39, 5.36, 42.8], [2.4, 6.73, 41.28], [0.37, 5.33, 39.97]], "largest_force_eV_per_A": 0.022}, "notes_on_the_results": {"warnings": ["The Fermi level has reached r²SCAN's own conduction band, whose carriers hold it back, so the barriers are less sure. The edges are read just behind the relaxed atoms.", "A negative barrier's size isn't reliable, since the edges were corrected after the charge had settled, and the k-mesh misses the band's extremum. It means that there is little or no barrier, and that the other is about the gap."]}, "run_times": ["structure search with the learned potential PET-MAD and D3 (109 atoms): 151 s on 16 vCPUs (AMD EPYC).", "r²SCAN+rVV10 potentials and edges of a bulk crystal in our DFT code (8 atoms): 7 s on 16 vCPUs (AMD EPYC).", "HSE06 band edges of a bulk crystal in our DFT code (8 atoms): 10 s on 16 vCPUs (AMD EPYC).", "r²SCAN+rVV10 relaxation of a slab in our DFT code, 3 runs (45 to 109 atoms): 40 to 298 s each on 16 vCPUs (AMD EPYC, Intel Xeon).", "r²SCAN+rVV10 single point of a slab in our DFT code, 3 runs (45 to 109 atoms): 26 to 203 s each on 16 vCPUs (Intel Xeon)."]}